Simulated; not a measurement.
{"formula": "Nb4WGe3", "space_group": "I4/mcm", "property": "orbital make-up of the electronic states", "method": {"name": "r²SCAN, with Löwdin's projections of the states", "program": "our DFT code", "known_error": "In our tests on 61 crystals, our DFT code and VASP agreed within 0.05 eV on a centre and 1 point on a share nine times in ten, but another choice of orbitals often changes a share by 10 to 60% of itself, and typically moves a centre by 0.1 eV, or by 0.3 for an early metal's d and 0.7 for a metal's p."}, "notes": ["Our DFT code projects the states on free atoms' orbitals, made orthogonal by Löwdin's method, and our own script averages over energy, so counts and shares are approximate.", "A shell's centre is the mean energy of the middle 80% of its filled states, over all its element's atoms, and its marks are the means around their 10% and 90% points. Its count includes its share of the bonds, so a formally empty shell has one too.", "Energies are from the Fermi level, and states are counted down to −17 eV. A shell may have gaps between its marks, so its centre is a mean and needn't be a level. Weight in a distant band can pull a mark far out, and the centre too.", "Densities of states are of both spins, and are converged to about 5%, except beside narrow peaks and in dips. Those at the Fermi level are averaged over about 0.1 eV, so beside a steep edge they take in its tail.", "The rest of the states lies in shells that aren't named, such as most elements' outer s, or in no orbital, as between the atoms. Most metals' empty p shells aren't projected on, so their neighbours' counts and shares take in part of that weight.", "These states are calculated without spin–orbit coupling, which would split W 5d."], "values": {"filled_shells": {"Nb 4d": {"electrons_per_atom": 4.3, "centre_eV": -2.51, "lower_mark_eV": -6.2, "upper_mark_eV": -0.6}, "W 5d": {"electrons_per_atom": 5.0, "centre_eV": -3.0, "lower_mark_eV": -5.7, "upper_mark_eV": -0.9}, "Ge 4s": {"electrons_per_atom": 1.2, "centre_eV": -9.8, "lower_mark_eV": -11.5, "upper_mark_eV": -5.7}, "Ge 4p": {"electrons_per_atom": 2.9, "centre_eV": -3.98, "lower_mark_eV": -6.4, "upper_mark_eV": -1.9}}, "states_at_the_fermi_level_per_eV_per_atom": 0.58, "mean_states_per_eV_per_atom_in_ranges_from_the_fermi_level": {"−1.5 to 0 eV": 0.57, "−0.3 to 0 eV": 0.48, "0 to 0.3 eV": 0.58, "0 to 1.5 eV": 0.61}, "shares_at_the_fermi_level_percent": {"Nb 4d": 70, "W 5d": 16, "Ge 4p": 8, "Ge 4s": 1, "the rest": 5}, "states_at_the_fermi_level_per_eV_per_atom_of_its_element": {"Nb 4d": 0.82, "W 5d": 0.74, "Ge 4s": 0.014, "Ge 4p": 0.13}}, "structure": {"cell": {"a": 10.103, "c": 5.116}, "sites": [["Nb", "16k", 0.0765, 0.2248, 0], ["W", "4b", 0, 0.5, 0.25], ["Ge", "4a", 0, 0, 0.25], ["Ge", "8h", 0.1643, 0.6643, 0]], "relaxed_in": "r²SCAN", "starting_structure": "a guess, made by putting other elements into another crystal's structure, and relaxing or resizing it with learned potentials"}, "ground_state": {"method": "r²SCAN", "program": "our DFT code", "energy_above_hull_meV_per_atom": 3, "magnetic_order": "none"}, "notes_on_the_results": {"notes": ["Within 1.5 eV of the Fermi level the density of states, per eV and atom and averaged over about 0.1 eV, is highest (1.05) at the upper end of that range. Within 1.5 eV of the Fermi level it is lowest (0.36) at −0.30 eV."]}, "run_times": {"this_property": ["Our DFT code, r²SCAN single point with density of states (16 atoms, 8×8×8 k-mesh, 15×15×15 k-mesh for the density of states): 82 s on 16 vCPUs (Intel Xeon)."]}}